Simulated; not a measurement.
{"formula": "La2AlSi2", "space_group": "Pbam", "property": "plasma frequency and Fermi velocity", "method": {"name": "r²SCAN", "program": "The DFT code and BoltzTraP2 26.3.1", "known_error": "In our tests on 28 metals, its plasma frequencies missed the measured ones by 13% in the median and were mostly too high, most of all in the magnets Fe and FeSn, at 1.7 and 2.6 times the measured."}, "notes": ["BoltzTraP2 interpolated the bands from 1350 irreducible k-points. The sums over the Fermi surface are at 300 K, without spin–orbit coupling. The plasma frequency is Drude's, unscreened. All electrons are taken to have one mean free path λ, which isn't calculated. Correlations that make electrons heavier are left out."], "caution": "The crystal's structure or ground state is in some doubt; see the notes after the results.", "values": {"plasma_frequency_eV": 2.57, "rms_fermi_velocity_1e5_m_per_s": 4.05, "resistivity_times_mean_free_path_1e-16_ohm_m2": 31.6, "lowest_plasma_frequency_eV": 2.27, "highest_plasma_frequency_eV": 2.89, "resistivity_times_mean_free_path_along_best_axis_1e-16_ohm_m2": 23.2, "resistivity_times_mean_free_path_along_worst_axis_1e-16_ohm_m2": 42.6}, "structure": {"cell": {"a": 7.298, "b": 14.616, "c": 4.532}, "sites": [["La", "4g", 0.1021, 0.2181, 0], ["La", "4g", 0.2388, 0.4671, 0], ["Al", "4h", 0.0771, 0.6333, 0.5], ["Si", "4h", 0.054, 0.0767, 0.5], ["Si", "4h", 0.1927, 0.8144, 0.5]], "relaxed_in": "r²SCAN", "starting_structure": "a guess, made by putting other elements into another crystal's structure, and relaxing or resizing it with learned potentials"}, "ground_state": {"method": "r²SCAN", "program": "dft", "energy_above_hull_meV_per_atom": 98, "magnetic_order": "none"}, "notes_on_the_results": {"notes": ["The plasma frequency is 2.89 eV along c, 2.51 along b and 2.27 along a, with a root mean square of 2.57. On their own k-mesh, these sums have 0.37 states per eV and atom at the Fermi level.", "The resistivity times λ is 23.2 × 10⁻¹⁶ Ω m² along c, 35.4 along b and 42.6 along a, with a harmonic mean of 31.6.", "The remaining notes are on the crystal's structure and ground state.", "Another structure of this formula, one built by analogy with a form of Y₂AlSi₂, in space group Immm, lies 10 meV per atom below the crystal."]}, "run_times": {"this_property": ["r²SCAN single point with band energies, 9 runs (20 atoms, 96 k-points): from 28 s (bands at 42 k-points) to 3.1 min (bands at 1,350 k-points) on 16 vCPUs (Intel Xeon), summing to 9.8 min.", "BoltzTraP2, band interpolation and Boltzmann transport, 5 runs (20 atoms): from 2 s (8 bands, 42 irreducible k-points) to 9 s (9 bands, 1,350 irreducible k-points) on 4 vCPUs (AMD EPYC), summing to 18 s.", "Together these used 2.6 vCPU-hours."]}}